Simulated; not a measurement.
{"material": "P-3m1 La₂O₂Se(01-11) on P-4m2 AlInP₂(001) [zincblende (100)]", "family": "junctions of semiconductors and insulators", "design": {"substrate": "AlInP2", "film": "La2O2Se", "fit": 1}, "method": "One abrupt interface between two stoichiometric slabs in vacuum, at 0 K, with the film strained to the substrate. Indices are on the axes of each space group's standard setting. Each crystal was relaxed beforehand in r²SCAN+rVV10 in VASP. The learned potential PET-MAD ranked its faces and endings, and with D3 chose the arrangement, and but for magnetic metals and some other magnets set the film's thinning and inner displacements and each slab's far face, which DFT holds as they are. r²SCAN+rVV10 in our DFT code (PAW, 480 eV, dipole correction) relaxed up to 6 Å on each side of the interface, and the same atoms of each slab alone, for up to three pairs of endings. The values are those of the pair with the highest work of separation less the cost of its two cuts, which is the potential's less what the bare slabs gain in DFT. Band edges are those of the unstrained bulk crystals in HSE06, plus any spin–orbit shift from r²SCAN in VASP, lined up by the atoms' potentials in each slab's middle, and followed to the interface along any field there.", "check_against_measurements": {"summary": "The valence offsets were compared with published measurements on 103 pairs, whatever face was measured, and the conduction offsets on 40, many of them derived from measured gaps. They were 0.91 and 0.93 eV off (root mean square). Half of the valence offsets were within 0.38 eV, but 19 missed by over 1 eV, and the worst by 3.9 eV. Sorted afterwards, those with a face that is said to be made neutral by a partly filled plane, or with a warning of a field, did no better than predicting no change, and those with a gap of over 6 eV were about 1.2 eV off. The work and the dipole are unchecked. About a fifth of the library was added after this comparison: most of its magnets, ordered alloys and semimetals, every crystal of over 24 atoms, and those with Pr, Nd or a noble gas.", "properties": {"valence offset": {"bar": "missed, with a mean error in a change of 0.92 eV, against a bar of 0.35 and 1.76 for predicting no change", "least_change_taken_as_resolved": "0.95 eV"}, "conduction offset": {"bar": "missed, with a mean error in a change of 0.70 eV, against a bar of 0.35 and 1.42 for predicting no change", "least_change_taken_as_resolved": "0.95 eV"}}}, "warnings": ["Under this face, AlInP₂'s ordered cell has planes with unlike shares of In and Al, where a random alloy's are alike. So its bare levels and the values belong to this ordering and ending, and needn't be the alloy's.", "AlInP₂ is a small ordered cell, which stands for a crystal whose mixed atoms are usually disordered. Its gap and band edges may differ from a random one's by a few tenths of an eV.", "Nothing tests how far the two crystals would react in time, or whether this interface could be grown. Other faces, endings or oxygen contents can give very different values."], "caution": "Some of these results are doubtful; see the notes after them.", "substrate": {"formula": "AlInP2", "space_group": "P-4m2", "lattice_lengths_A": [4.0, 4.0, 5.688], "face": "(001)", "cells_in_the_ending": 2, "outer_planes_before_relaxing": "In, P₂ at 1.5 Å, Al₂ at 2.8 Å", "on_the_relaxed_bare_face": "each element's outermost atom lies at a depth of 0.0 Å for In, 0.4 Å for P and 1.7 Å for Al", "hse06_gap_eV": 2.19, "r2scan_rvv10_gap_without_spin_orbit_coupling_eV": 1.84, "spin_orbit_coupling_included": true, "bare_ionisation_energy_eV": 5.23, "bare_electron_affinity_eV": 3.05}, "film": {"formula": "La2O2Se", "space_group": "P-3m1", "lattice_lengths_A": [4.074, 4.074, 7.153], "face": "(01-11)", "cells_in_the_ending": 1, "outer_planes_before_relaxing": "O, La₂Se at 0.9 Å, O at 1.8 Å", "on_the_relaxed_bare_face": "each element's outermost atom lies at a depth of 0.0 Å for O, 0.5 Å for Se and 0.6 Å for La", "note": "The lattice lengths are the unstrained crystal's, and the bare levels the strained film's.", "hse06_gap_eV": 3.26, "r2scan_rvv10_gap_without_spin_orbit_coupling_eV": 2.71, "spin_orbit_coupling_included": true, "bare_ionisation_energy_eV": 5.14, "bare_electron_affinity_eV": 1.88}, "fit": "4 cells of La₂O₂Se(01-11) on 8 of AlInP₂(001), with [2-1-10] along [010], in 128.0 Å² and 248 atoms; the film is strained by +0.3% and −1.8% in the plane and +0.8% along its normal", "values": {"valence_offset_eV": -0.73, "conduction_offset_eV": 0.34, "work_of_separation_J_per_m2": 0.86, "shortest_distance_across_A": 2.18, "interface_dipole_eV": -0.82, "alignment": "straddling (type I), with the lower conduction edge in AlInP₂ and the higher valence edge in AlInP₂"}, "standard_errors": {}, "definitions": {"valence_offset_eV": "The film's valence edge less the substrate's.", "conduction_offset_eV": "The film's conduction edge less the substrate's.", "work_of_separation_J_per_m2": "The energy to part the interface into two relaxed slabs, with the film still strained.", "shortest_distance_across_A": "The shortest distance between an atom of the substrate and one of the film.", "interface_dipole_eV": "How far joining raises the film's levels against the substrate's, from where a common vacuum level puts them."}, "search": ["the learned potential PET-MAD, with D3's dispersion, relaxed 32 placings, and has a work of separation of 0.95 J/m² for this one", "AlInP₂(001) is made neutral by a partly filled outer plane, and ends, before relaxing and in 2 cells of its face, in In, P₂ at 1.5 Å, Al₂ at 2.8 Å", "La₂O₂Se ends, before relaxing and in one cell of its face, in O, La₂Se at 0.9 Å, O at 1.8 Å", "AlInP₂'s indices are on its ordered cell's axes, and its (001) is the (100) face of its parent zincblende"], "other_endings": [], "bonding": "shortest distance across 2.18 Å (O–In, the film's atom first); contacts within 1.17 times their covalent radii and 0.7 Å of both atoms' shortest: O–In 1.6 per nm² at 2.18 Å, Se–In 1.6 per nm² at 2.68 Å, La–P 6.3 per nm² at 3.26–3.45 Å", "structure": {"cell_A": [[0.0, 7.999, 0.0], [-15.998, 0.0, 0.0], [0.0, 0.0, 53.76]], "symbols": "In P P Al Al P P In In P P Al Al P P In In P P Al Al P P In In P P Al Al P P In In P P Al Al P P In In P P Al Al P P In In P P Al Al P P In In P P Al Al P P In In P P Al Al P P In In P P Al Al P P In In P P Al Al P P In In P P Al Al P P In In P P Al Al P P In In P P Al Al P P In In P P Al Al P P In In P P Al Al P P In O La Se La O O La Se La O O La Se La O O La Se La O O La Se La O O La Se La O O La Se La O O La Se La O O La Se La O O La Se La O O La Se La O O La Se La O O La Se La O O La Se La O O La Se La O O La Se La O O La Se La O O La Se La O O La Se La O O La Se La O O La Se La O O La Se La O O La Se La O O La Se La O", "substrate_atoms": 128, "positions_from_the_learned_potential_A": [[-8.0, 0.01, 6.94], [-8.0, 5.65, 7.24], [-8.0, 2.36, 7.24], [-6.0, 2.0, 8.6], [-6.0, 6.0, 8.6], [-5.98, 4.0, 9.92], [-10.01, 4.0, 9.92], [-8.0, 0.0, 11.46], [-8.0, 4.0, 11.46], [-8.0, 6.0, 13.01], [-8.0, 2.0, 13.01], [-6.0, 2.0, 14.31], [-6.0, 6.0, 14.31], [-6.0, 4.0, 15.6], [-10.0, 4.0, 15.6], [-8.0, 0.0, 17.15], [-8.0, 4.0, 17.15], [-8.0, 6.0, 18.7], [-8.0, 2.0, 18.7], [-6.0, 2.0, 20.0], [-6.0, 6.0, 20.0], [-6.0, 4.0, 21.29], [-10.0, 4.0, 21.29], [-7.99, 7.98, 22.87], [-7.99, 3.98, 22.83], [-8.0, 5.96, 24.4], [-7.95, 2.01, 24.39], [-5.98, 2.06, 25.77], [-5.98, 6.09, 25.72], [-5.65, 4.1, 27.09], [-10.37, 3.84, 26.96], [-8.03, 4.28, 27.38], [-12.0, 4.01, 6.94], [-12.0, 1.65, 7.24], [-12.0, 6.36, 7.24], [-10.0, 6.0, 8.6], [-10.0, 2.0, 8.6], [-9.98, 8.0, 9.92], [-14.01, 0.0, 9.92], [-12.0, 4.0, 11.46], [-12.0, 0.0, 11.46], [-12.0, 2.0, 13.01], [-12.0, 6.0, 13.01], [-10.0, 6.0, 14.31], [-10.0, 2.0, 14.31], [-10.0, 0.0, 15.6], [-14.0, 0.0, 15.6], [-12.0, 4.0, 17.15], [-12.0, 0.0, 17.15], [-12.0, 2.0, 18.7], [-12.0, 6.0, 18.7], [-10.0, 6.0, 20.0], [-10.0, 2.0, 20.0], [-10.0, 0.0, 21.29], [-14.0, 0.0, 21.29], [-12.01, 3.91, 22.86], [-12.01, 7.93, 22.81], [-11.99, 1.87, 24.38], [-12.06, 5.95, 24.35], [-10.08, 5.88, 25.63], [-9.96, 1.89, 25.65], [-9.68, 7.83, 26.95], [-14.29, 7.92, 27.14], [-11.95, 0.07, 27.73], [-0.0, 0.01, 6.94], [-0.0, 5.65, 7.24], [-0.0, 2.36, 7.24], [-14.0, 2.0, 8.6], [-14.0, 6.0, 8.6], [-13.98, 4.0, 9.92], [-2.02, 4.0, 9.92], [0.0, 0.0, 11.46], [0.0, 4.0, 11.46], [-0.0, 6.0, 13.01], [0.0, 2.0, 13.01], [-14.0, 2.0, 14.31], [-14.0, 6.0, 14.31], [-14.0, 4.0, 15.6], [-2.0, 4.0, 15.6], [0.0, 0.0, 17.15], [0.0, 4.0, 17.15], [-0.0, 6.0, 18.7], [0.0, 2.0, 18.7], [-14.0, 2.0, 20.0], [-14.0, 6.0, 20.0], [-14.0, 4.0, 21.29], [-2.0, 4.0, 21.29], [-15.99, 0.02, 22.86], [-15.99, 4.01, 22.83], [-15.95, 5.99, 24.39], [-16.0, 2.04, 24.4], [-13.98, 1.91, 25.72], [-13.98, 5.94, 25.77], [-13.65, 3.89, 27.1], [-2.37, 4.16, 26.96], [-0.04, 3.71, 27.38], [-4.0, 4.01, 6.94], [-4.0, 1.65, 7.24], [-4.0, 6.36, 7.24], [-2.0, 6.0, 8.6], [-2.0, 2.0, 8.6], [-1.98, 8.0, 9.92], [-6.02, 0.0, 9.92], [-4.0, 4.0, 11.46], [-4.0, 0.0, 11.46], [-4.0, 2.0, 13.01], [-4.0, 6.0, 13.01], [-2.0, 6.0, 14.31], [-2.0, 2.0, 14.31], [-2.0, 0.0, 15.6], [-6.0, 0.0, 15.6], [-4.0, 4.0, 17.15], [-4.0, 0.0, 17.15], [-4.0, 2.0, 18.7], [-4.0, 6.0, 18.7], [-2.0, 6.0, 20.0], [-2.0, 2.0, 20.0], [-2.0, 0.0, 21.29], [-6.0, 0.0, 21.29], [-4.01, 4.09, 22.86], [-4.01, 0.07, 22.81], [-4.06, 2.05, 24.35], [-3.99, 6.13, 24.38], [-1.96, 6.11, 25.65], [-2.09, 2.12, 25.63], [-1.68, 0.17, 26.95], [-6.29, 0.07, 27.13], [-3.95, 7.92, 27.73], [-7.09, 3.01, 46.82], [-6.01, 5.01, 46.27], [-11.54, 5.01, 46.3], [-9.19, 3.01, 45.87], [-8.15, 5.0, 45.09], [-5.48, 5.01, 43.92], [-4.39, 3.01, 43.15], [-10.02, 3.01, 42.95], [-7.63, 5.01, 42.78], [-6.53, 3.01, 42.05], [-3.92, 2.99, 40.73], [-10.82, 2.99, 39.94], [-8.44, 5.0, 39.79], [-6.06, 3.01, 39.65], [-4.96, 5.01, 38.86], [-10.35, 2.99, 37.54], [-9.25, 4.99, 36.75], [-6.87, 3.0, 36.6], [-4.49, 5.01, 36.46], [-11.4, 5.01, 35.67], [-8.79, 5.02, 34.36], [-7.7, 3.02, 33.61], [-5.3, 5.01, 33.42], [-10.96, 5.04, 33.28], [-9.89, 3.02, 32.53], [-7.22, 3.1, 31.29], [-6.11, 4.95, 30.41], [-3.82, 6.98, 30.22], [-9.47, 3.06, 30.21], [-8.25, 5.0, 29.42], [-15.09, 1.01, 46.82], [-14.01, 3.01, 46.27], [-3.54, 3.01, 46.3], [-1.19, 1.01, 45.87], [-0.15, 3.0, 45.09], [-13.48, 3.01, 43.92], [-12.39, 1.01, 43.15], [-2.02, 1.01, 42.95], [-15.62, 3.01, 42.78], [-14.53, 1.01, 42.05], [-11.92, 0.99, 40.73], [-2.82, 0.99, 39.94], [-0.44, 3.0, 39.79], [-14.06, 1.01, 39.65], [-12.96, 3.01, 38.86], [-2.35, 0.99, 37.54], [-1.25, 2.99, 36.75], [-14.87, 1.0, 36.6], [-12.49, 3.01, 36.46], [-3.4, 3.01, 35.67], [-0.8, 2.99, 34.36], [-15.69, 1.01, 33.58], [-13.3, 3.0, 33.42], [-2.96, 2.97, 33.28], [-1.84, 0.98, 32.5], [-15.18, 1.06, 31.22], [-14.11, 3.06, 30.41], [-11.8, 5.14, 30.24], [-1.33, 0.98, 30.1], [-0.25, 3.0, 29.42], [-7.09, 7.0, 46.82], [-6.01, 1.01, 46.27], [-11.54, 1.01, 46.3], [-9.19, 7.01, 45.87], [-8.15, 1.0, 45.09], [-5.48, 1.01, 43.92], [-4.39, 7.01, 43.15], [-10.02, 7.01, 42.95], [-7.63, 1.01, 42.78], [-6.53, 7.01, 42.05], [-3.92, 6.99, 40.73], [-10.82, 6.99, 39.94], [-8.44, 1.0, 39.79], [-6.06, 7.01, 39.65], [-4.96, 1.01, 38.86], [-10.35, 6.99, 37.54], [-9.25, 0.99, 36.75], [-6.87, 7.0, 36.6], [-4.49, 1.01, 36.46], [-11.4, 1.01, 35.67], [-8.79, 1.01, 34.37], [-7.69, 7.0, 33.58], [-5.34, 0.99, 33.43], [-10.93, 1.0, 33.31], [-9.84, 7.03, 32.5], [-7.18, 6.95, 31.22], [-6.26, 1.03, 30.47], [-3.8, 2.87, 30.25], [-9.32, 7.03, 30.1], [-8.43, 1.1, 29.84], [-15.09, 5.01, 46.82], [-14.01, 7.01, 46.27], [-3.54, 7.01, 46.3], [-1.19, 5.01, 45.87], [-0.15, 7.0, 45.09], [-13.48, 7.01, 43.92], [-12.39, 5.01, 43.15], [-2.02, 5.01, 42.95], [-15.62, 7.01, 42.78], [-14.53, 5.01, 42.05], [-11.92, 4.99, 40.73], [-2.82, 4.99, 39.94], [-0.44, 7.0, 39.79], [-14.06, 5.01, 39.65], [-12.96, 7.01, 38.86], [-2.35, 4.99, 37.54], [-1.25, 6.99, 36.75], [-14.87, 5.0, 36.6], [-12.49, 7.01, 36.46], [-3.4, 7.01, 35.67], [-0.79, 7.0, 34.37], [-15.7, 4.98, 33.61], [-13.34, 7.02, 33.43], [-2.93, 7.01, 33.31], [-1.89, 4.99, 32.53], [-15.22, 4.9, 31.29], [-14.26, 6.98, 30.48], [-11.82, 1.03, 30.22], [-1.47, 4.95, 30.21], [-0.44, 6.91, 29.84]], "relaxed_positions_A": [[-8.0, 0.01, 6.94], [-8.0, 5.65, 7.24], [-8.0, 2.36, 7.24], [-6.0, 2.0, 8.6], [-6.0, 6.0, 8.6], [-5.98, 4.0, 9.92], [-10.01, 4.0, 9.92], [-8.0, 0.0, 11.46], [-8.0, 4.0, 11.46], [-8.0, 6.0, 13.01], [-8.0, 2.0, 13.01], [-6.0, 2.0, 14.31], [-6.0, 6.0, 14.31], [-6.0, 4.0, 15.6], [-10.0, 4.0, 15.6], [-8.0, 0.0, 17.15], [-8.0, 4.0, 17.15], [-8.0, 6.0, 18.7], [-8.0, 2.0, 18.7], [-6.0, 2.0, 20.0], [-6.0, 6.0, 20.0], [-6.0, 4.0, 21.29], [-10.0, 4.0, 21.29], [-7.99, 7.98, 22.86], [-7.99, 3.98, 22.83], [-7.99, 5.96, 24.41], [-7.95, 2.0, 24.4], [-5.98, 2.06, 25.77], [-5.96, 6.08, 25.72], [-5.65, 4.1, 27.11], [-10.36, 3.83, 26.97], [-8.03, 4.3, 27.36], [-12.0, 4.01, 6.94], [-12.0, 1.65, 7.24], [-12.0, 6.36, 7.24], [-10.0, 6.0, 8.6], [-10.0, 2.0, 8.6], [-9.98, 8.0, 9.92], [-14.01, 0.0, 9.92], [-12.0, 4.0, 11.46], [-12.0, 0.0, 11.46], [-12.0, 2.0, 13.01], [-12.0, 6.0, 13.01], [-10.0, 6.0, 14.31], [-10.0, 2.0, 14.31], [-10.0, 0.0, 15.6], [-14.0, 0.0, 15.6], [-12.0, 4.0, 17.15], [-12.0, 0.0, 17.15], [-12.0, 2.0, 18.7], [-12.0, 6.0, 18.7], [-10.0, 6.0, 20.0], [-10.0, 2.0, 20.0], [-10.0, 0.0, 21.29], [-14.0, 0.0, 21.29], [-12.01, 3.91, 22.85], [-12.01, 7.93, 22.81], [-11.99, 1.88, 24.38], [-12.06, 5.94, 24.36], [-10.09, 5.88, 25.63], [-9.96, 1.88, 25.65], [-9.66, 7.82, 26.95], [-14.28, 7.93, 27.16], [-11.93, 0.04, 27.75], [-0.0, 0.01, 6.94], [-0.0, 5.65, 7.24], [-0.0, 2.36, 7.24], [-14.0, 2.0, 8.6], [-14.0, 6.0, 8.6], [-13.98, 4.0, 9.92], [-2.02, 4.0, 9.92], [0.0, 0.0, 11.46], [0.0, 4.0, 11.46], [0.0, 6.0, 13.01], [0.0, 2.0, 13.01], [-14.0, 2.0, 14.31], [-14.0, 6.0, 14.31], [-14.0, 4.0, 15.6], [-2.0, 4.0, 15.6], [0.0, 0.0, 17.15], [0.0, 4.0, 17.15], [0.0, 6.0, 18.7], [0.0, 2.0, 18.7], [-14.0, 2.0, 20.0], [-14.0, 6.0, 20.0], [-14.0, 4.0, 21.29], [-2.0, 4.0, 21.29], [-15.99, 0.02, 22.86], [-15.99, 4.02, 22.83], [-15.95, 6.0, 24.4], [-15.99, 2.04, 24.41], [-13.96, 1.92, 25.72], [-13.98, 5.94, 25.77], [-13.64, 3.9, 27.11], [-2.36, 4.17, 26.97], [-0.03, 3.7, 27.36], [-4.0, 4.01, 6.94], [-4.0, 1.65, 7.24], [-4.0, 6.36, 7.24], [-2.0, 6.0, 8.6], [-2.0, 2.0, 8.6], [-1.98, 8.0, 9.92], [-6.02, 0.0, 9.92], [-4.0, 4.0, 11.46], [-4.0, 0.0, 11.46], [-4.0, 2.0, 13.01], [-4.0, 6.0, 13.01], [-2.0, 6.0, 14.31], [-2.0, 2.0, 14.31], [-2.0, 0.0, 15.6], [-6.0, 0.0, 15.6], [-4.0, 4.0, 17.15], [-4.0, 0.0, 17.15], [-4.0, 2.0, 18.7], [-4.0, 6.0, 18.7], [-2.0, 6.0, 20.0], [-2.0, 2.0, 20.0], [-2.0, 0.0, 21.29], [-6.0, 0.0, 21.29], [-4.01, 4.09, 22.85], [-4.01, 0.07, 22.81], [-4.06, 2.06, 24.36], [-3.99, 6.12, 24.38], [-1.96, 6.12, 25.65], [-2.09, 2.12, 25.63], [-1.66, 0.18, 26.95], [-6.28, 0.07, 27.15], [-3.93, 7.95, 27.74], [-7.14, 3.01, 46.86], [-6.06, 5.01, 46.31], [-11.59, 5.01, 46.34], [-9.24, 3.01, 45.92], [-8.2, 5.0, 45.13], [-5.54, 5.01, 43.96], [-4.44, 3.01, 43.19], [-10.07, 3.01, 42.99], [-7.68, 5.01, 42.83], [-6.58, 3.01, 42.09], [-3.97, 3.0, 40.77], [-10.87, 2.99, 39.98], [-8.49, 5.01, 39.84], [-6.11, 3.01, 39.69], [-5.02, 5.01, 38.9], [-10.4, 3.0, 37.58], [-9.3, 4.99, 36.79], [-6.93, 3.01, 36.65], [-4.55, 5.01, 36.5], [-11.45, 5.01, 35.71], [-8.82, 5.01, 34.4], [-7.71, 3.03, 33.62], [-5.32, 5.01, 33.44], [-10.98, 5.04, 33.29], [-9.9, 3.02, 32.54], [-7.22, 3.11, 31.29], [-6.11, 4.96, 30.41], [-3.81, 6.98, 30.24], [-9.46, 3.07, 30.2], [-8.25, 5.02, 29.41], [-15.14, 1.01, 46.86], [-14.06, 3.01, 46.31], [-3.59, 3.01, 46.34], [-1.24, 1.01, 45.92], [-0.2, 3.0, 45.13], [-13.53, 3.01, 43.96], [-12.44, 1.01, 43.19], [-2.07, 1.01, 42.99], [-15.68, 3.01, 42.83], [-14.58, 1.01, 42.09], [-11.97, 1.0, 40.77], [-2.87, 0.99, 39.98], [-0.49, 3.01, 39.84], [-14.11, 1.01, 39.69], [-13.02, 3.01, 38.9], [-2.4, 1.0, 37.58], [-1.31, 2.99, 36.79], [-14.93, 1.01, 36.65], [-12.55, 3.01, 36.5], [-3.45, 3.01, 35.71], [-0.82, 2.99, 34.4], [-15.71, 1.01, 33.6], [-13.32, 3.0, 33.44], [-2.98, 2.97, 33.29], [-1.85, 0.98, 32.52], [-15.18, 1.05, 31.23], [-14.11, 3.05, 30.41], [-11.79, 5.14, 30.23], [-1.32, 0.97, 30.1], [-0.25, 2.99, 29.41], [-7.14, 7.01, 46.86], [-6.06, 1.01, 46.31], [-11.59, 1.01, 46.34], [-9.24, 7.01, 45.92], [-8.2, 1.0, 45.13], [-5.54, 1.01, 43.96], [-4.44, 7.01, 43.19], [-10.07, 7.01, 42.99], [-7.68, 1.01, 42.83], [-6.58, 7.01, 42.09], [-3.97, 6.99, 40.77], [-10.87, 6.99, 39.98], [-8.49, 1.01, 39.84], [-6.11, 7.01, 39.69], [-5.02, 1.01, 38.9], [-10.4, 6.99, 37.58], [-9.3, 0.99, 36.79], [-6.93, 7.01, 36.65], [-4.55, 1.01, 36.5], [-11.45, 1.01, 35.71], [-8.82, 1.01, 34.41], [-7.71, 7.0, 33.6], [-5.36, 0.99, 33.45], [-10.95, 1.0, 33.32], [-9.85, 7.03, 32.52], [-7.18, 6.95, 31.23], [-6.25, 1.03, 30.47], [-3.79, 2.86, 30.24], [-9.31, 7.04, 30.1], [-8.42, 1.11, 29.82], [-15.14, 5.01, 46.86], [-14.06, 7.01, 46.31], [-3.59, 7.01, 46.34], [-1.24, 5.01, 45.92], [-0.2, 7.0, 45.13], [-13.53, 7.01, 43.96], [-12.44, 5.01, 43.19], [-2.07, 5.01, 42.99], [-15.68, 7.01, 42.83], [-14.58, 5.01, 42.09], [-11.97, 5.0, 40.77], [-2.87, 4.99, 39.98], [-0.49, 7.01, 39.84], [-14.11, 5.01, 39.69], [-13.02, 7.01, 38.9], [-2.4, 5.0, 37.58], [-1.31, 6.99, 36.79], [-14.93, 5.01, 36.65], [-12.55, 7.01, 36.5], [-3.45, 7.01, 35.71], [-0.82, 6.99, 34.41], [-15.71, 4.98, 33.62], [-13.36, 7.01, 33.45], [-2.95, 7.01, 33.32], [-1.9, 4.99, 32.54], [-15.22, 4.9, 31.29], [-14.25, 6.98, 30.47], [-11.81, 1.02, 30.24], [-1.46, 4.94, 30.2], [-0.42, 6.9, 29.82]], "largest_force_eV_per_A": 0.074}, "notes_on_the_results": {"warnings": ["AlInP₂'s bare levels, and so the dipole, are those of its partly filled plane, and may be far from a real surface's. So may the line-up, where the crystals hardly bond.", "The joined cell has rearranged, moving an atom of In in AlInP₂ by 1.2 Å, and another search could end elsewhere."]}, "run_times": ["structure search with the learned potential PET-MAD and D3 (248 atoms): 574 s on 16 vCPUs (AMD EPYC).", "r²SCAN+rVV10 potentials and edges of a bulk crystal in our DFT code, 2 runs (4 to 5 atoms): 5 s each on 16 vCPUs (AMD EPYC).", "HSE06 band edges of a bulk crystal in our DFT code, 2 runs (4 to 5 atoms): 7 s each on 16 vCPUs (AMD EPYC).", "r²SCAN+rVV10 relaxation of a slab in our DFT code, 3 runs (120 to 248 atoms): 161 to 1,376 s each on 16 vCPUs (Intel Xeon).", "r²SCAN+rVV10 single point of a slab in our DFT code (248 atoms): 442 s on 60 vCPUs (Intel Xeon).", "r²SCAN+rVV10 single point of a slab in our DFT code, 2 runs (120 to 128 atoms): 152 to 196 s each on 16 vCPUs (Intel Xeon)."]}